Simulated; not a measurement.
{"title": "Native point defects in Zr2Si", "crystal": {"formula": "Zr2Si", "structure": "CuAl2 type", "space group": "I4/mcm (140)", "r²SCAN conventional cell's edges in Å, and its angles": [6.629, 6.629, 5.298, 90.0, 90.0, 90.0]}, "method": "Plane-wave PAW DFT in our DFT code, in a periodic cell of 96 sites, at the perfect crystal's lattice at 0 K, with no spin–orbit coupling or zero-point energy. The learned potential PET-MAD proposed the starting structures, and gives none of the values. Structures and vibrations are r²SCAN's, without spin, with 0.25 eV of Gaussian smearing and k-points about 0.24 Å⁻¹ apart. Energies are single points on an interpolated mesh that is three times as fine, extrapolated from 0.15 eV of smearing to none, each with a search for lower electronic and magnetic states at 0.34 Å⁻¹. PBEsol and RPBE take those structures, scaled to their own volumes of the crystal. The smooth cutoff's middle is 360 eV in r²SCAN and 360 eV in the others. Each energy is corrected to zero pressure, by r²SCAN's stress and bulk modulus. The vibrations of 1 higher form were run separately, in 4 minutes on an H100, and aren't among its listed runs.", "lab_check": "This method missed its lab check. The main method differed from the measured values of 12 energies of vacancies' formation and migration by 12% on average; 5 elements' activation energies of self-diffusion by 3% on average; 5 elements' diffusion coefficients at high temperatures by a factor of 6.9 on average (all too low); 7 tracers' activation energies in compounds by 27% on average (5 too high); and 4 tracers' diffusion coefficients in compounds by a factor of 110 on average (all too low). Those are in Al, Co, Cu, Mo, MoSi2, Ni2Si, Ni3Al, NiAl, TiAl and W, and we found no firm value for Ru, Rh or Ir. Only the compounds' tracers were outside our limits. Compounds were taken as exactly stoichiometric, though a slight excess of one element can move their energies by more than these misses.", "our_tests": "In r²SCAN, in five or six crystals of high symmetry, cells of over twice the size moved 24 single defects' formation energies by 2% on average (0.13 eV at most), and 10 vacancies' barriers by 2% (0.08 eV). One of those cells' 9 searches for an interstitial missed its lowest form, by 0.2 eV. Denser k-points moved such energies by under 1% on average, and prefactors by up to threefold. A second search, on another potential, repeated 20 of 20 defects' barriers, and VASP's single points differed on 13 by under 1% on average (0.04 eV at most). A search can still miss a lower form or route. ", "about": "Defects are dilute and in equilibrium, which a real film may be far from at 400 °C or less. All methods take their entropies from r²SCAN's classical harmonic vibrations, with any under 1.0 THz raised to that, and with an even thermal expansion to first order. Electrons' and spins' entropies are left out. A compound's formation energies are effective ones: the slope of the Arrhenius plot of a defect's number at 300 °C, at a fixed composition, which is about zero for the defect that holds an excess. An excess of either element is held in solution, though a real crystal may shed it as another phase. Lengths are in Å, volumes in Å³, charges in e and moments in μB. Bader charges are rough, and are left out where the program found their basins unstable.", "search": "Each unlike site's vacancy or antisite was shaken, and an extra atom was tried in the holes and as dumbbells. DFT relaxed the lowest few of each. A compound's vacancy may fall lower by taking in an atom of the other element, which isn't sought here.", "supercell": [[0.0, 13.2574, 0.0], [-13.2574, 0.0, 0.0], [-6.6287, 6.6287, 10.5964]], "perfect crystal, in r²SCAN": {"Si": {}, "Zr": {}}, "sets of far-apart defects that keep the composition, eV": {"the vacancies of one formula unit": {"r²SCAN": 10.15, "PBEsol": 10.2, "RPBE": 9.35}, "one antisite of each kind": {"r²SCAN": 5.98, "PBEsol": 5.49, "RPBE": 5.49}, "Zr's vacancy and interstitial": {"r²SCAN": 10.11, "PBEsol": 9.75, "RPBE": 9.56}, "Si's vacancy and interstitial": {"r²SCAN": 6.46, "PBEsol": 6.33, "RPBE": 6.03}}, "defects": [{"defect": "Si vacancy", "stoichiometric": {"effective formation energy, eV": {"r²SCAN": 2.51, "PBEsol": 2.44, "RPBE": 2.3}, "log10 of its share of the sites at 400 °C": {"r²SCAN": -18.0, "PBEsol": -17.4, "RPBE": -16.4}}, "0.2 at.% more Si": {"effective formation energy, eV": {"r²SCAN": 4.19, "PBEsol": 4.06, "RPBE": 3.84}, "log10 of its share of the sites at 400 °C": {"r²SCAN": -28.3, "PBEsol": -27.4, "RPBE": -25.7}}, "0.2 at.% more Zr": {"effective formation energy, eV": {"r²SCAN": 0.2, "PBEsol": 0.4, "RPBE": 0.18}, "log10 of its share of the sites at 400 °C": {"r²SCAN": -4.1, "PBEsol": -5.7, "RPBE": -4.0}}, "r²SCAN relaxation volume": -3.9, "in r²SCAN": {"parts": [{"part": "Si vacancy", "neighbours": {"Si": "2 at 2.71", "Zr": "8 at 2.81"}, "neighbours in the perfect cell": {"Si": "2 at 2.65", "Zr": "8 at 2.83"}}]}, "structure": {"elements, in order": "Si31Zr64", "positions": [[-6.6282, 13.2573, 4.0307], [-13.2575, 13.2574, 1.3245], [-13.2573, 13.2574, 3.9707], [-9.9382, 3.3104, 3.9683], [-9.9444, 16.5702, 6.6228], [-6.6287, 6.6288, 1.3246], [-6.6286, 6.6287, 3.971], [-3.3183, 3.3101, 3.9686], [-16.5731, 16.5734, 6.6229], [-13.2574, 6.6287, 1.3245], [-13.2574, 6.6286, 3.9627], [-13.2573, 6.6285, 6.6331], [-13.2576, 6.6287, 9.2152], [-9.9387, 9.9475, 3.9683], [-9.9417, 9.9415, 6.6228], [-6.6288, 6.6286, 6.6229], [-6.6289, 6.6287, 9.2748], [-3.3188, 9.9472, 3.9685], [-16.5703, 9.9447, 6.6224], [-16.5676, 9.9386, 9.277], [-9.9287, 3.3002, 1.3247], [-13.2573, 13.2574, 6.6226], [-13.2574, 13.2574, 9.2745], [-9.9479, 9.9391, 9.2772], [-3.3285, 3.3002, 1.3243], [-6.6286, 13.2574, 6.6123], [-6.6287, 13.2574, 9.2828], [-16.5673, 16.5756, 9.2769], [-9.9289, 9.9572, 1.3245], [-9.9473, 16.5763, 9.2772], [-3.3288, 9.9573, 1.3248], [-5.5972, 4.3427, 0.0005], [-4.3925, 1.044, -0.0213], [-5.5847, 2.2372, 2.6702], [-4.3917, 12.2136, 2.6704], [-12.2075, 4.3571, 0.0048], [-10.9713, 1.0319, 0.0006], [-12.2091, 2.2679, 2.6474], [-10.9709, 12.2258, 2.6483], [-8.8963, 7.6773, 2.6472], [-7.6602, 4.3427, 2.6486], [-8.8963, 5.5818, 5.2962], [-7.6746, 15.5328, 5.3101], [-5.5849, 11.0206, -0.0207], [-4.3611, 7.6771, 0.002], [-5.5972, 8.9151, 2.6491], [-4.361, 5.5802, 2.6474], [-2.2718, 7.6784, 2.6443], [-14.3071, 4.357, 2.6442], [-15.5277, 5.5854, 5.2873], [-14.3044, 15.5251, 5.2963], [-12.2091, 10.9898, 0.0018], [-10.9856, 7.6784, 0.0047], [-12.2075, 8.9004, 2.6443], [-10.9857, 5.579, 2.6444], [-12.2101, 10.9897, 5.296], [-10.987, 7.672, 5.2868], [-12.2116, 8.9041, 7.9354], [-10.9823, 5.5821, 7.9357], [-8.8649, 14.3013, 2.6703], [-7.6725, 11.021, 2.6701], [-8.9037, 12.2109, 5.3099], [-7.6763, 8.8997, 5.2917], [-5.5827, 10.9819, 5.31], [-4.3611, 7.6756, 5.2963], [-5.5816, 8.8963, 7.9493], [-17.6149, 5.5814, 7.9541], [-2.2864, 14.2892, 2.6483], [-14.3056, 10.9897, 2.6472], [-15.5285, 12.2101, 5.2914], [-14.3005, 8.899, 5.2867], [-15.5251, 14.3042, 7.949], [-14.3051, 10.9865, 7.9536], [-8.8962, 5.5804, 0.0016], [-7.6724, 2.237, -0.0211], [-12.2139, 4.3581, 5.2869], [-10.986, 14.3049, 5.2915], [-12.2098, 15.5286, 7.9538], [-10.9898, 12.2106, 7.9492], [-8.899, 14.3008, 7.9585], [-7.6722, 10.987, 7.9587], [-2.2718, 5.5791, 0.0048], [-1.0484, 2.2679, 0.0016], [-5.581, 4.3576, 5.2918], [-4.3534, 14.3041, 5.3102], [-5.5854, 15.5278, 7.9586], [-17.6157, 12.2141, 7.9585], [-15.5325, 7.6753, 7.9353], [-14.3034, 17.6108, 7.9355], [-8.8661, 12.2134, -0.0214], [-7.6606, 8.9148, 0.0002], [-8.9, 7.6762, 7.9541], [-7.6759, 17.6183, 7.9494], [-2.2867, 12.2258, 0.0007], [-1.0499, 8.9004, 0.0047]]}}, {"defect": "Zr vacancy", "stoichiometric": {"effective formation energy, eV": {"r²SCAN": 3.82, "PBEsol": 3.88, "RPBE": 3.53}, "log10 of its share of the sites at 400 °C": {"r²SCAN": -27.1, "PBEsol": -27.6, "RPBE": -24.9}}, "0.2 at.% more Si": {"effective formation energy, eV": {"r²SCAN": 2.98, "PBEsol": 3.07, "RPBE": 2.76}, "log10 of its share of the sites at 400 °C": {"r²SCAN": -22.0, "PBEsol": -22.6, "RPBE": -20.3}}, "0.2 at.% more Zr": {"effective formation energy, eV": {"r²SCAN": 4.98, "PBEsol": 4.9, "RPBE": 4.59}, "log10 of its share of the sites at 400 °C": {"r²SCAN": -34.1, "PBEsol": -33.5, "RPBE": -31.2}}, "r²SCAN relaxation volume": -3.2, "in r²SCAN": {"parts": [{"part": "Zr vacancy", "neighbours": {"Si": "4 at 2.81", "Zr": "1 at 2.86, 2 at 3.13, 4 at 3.42, 2 at 3.54, 2 at 3.55"}, "neighbours in the perfect cell": {"Si": "4 at 2.83", "Zr": "1 at 2.96, 2 at 3.17, 4 at 3.37, 4 at 3.53"}}]}, "structure": {"elements, in order": "Si32Zr63", "positions": [[-6.63, 13.2805, 1.3121], [-6.6328, 13.2569, 3.9801], [-13.2542, 13.2614, 1.3237], [-13.257, 13.2604, 3.973], [-9.9434, 3.3104, 3.9799], [-9.9445, 16.5699, 6.6304], [-6.63, 6.6037, 1.3171], [-6.6321, 6.6366, 3.9765], [-3.3062, 3.311, 3.977], [-16.569, 16.5722, 6.6233], [-13.2534, 6.6294, 1.3269], [-13.2593, 6.6273, 3.9659], [-13.2615, 6.6282, 6.6161], [-13.2587, 6.6518, 9.2843], [-9.9401, 9.9434, 3.9731], [-9.9353, 9.9398, 6.6196], [-6.6286, 6.6318, 6.6235], [-6.6257, 6.6328, 9.2729], [-3.3157, 9.941, 3.9658], [-16.5722, 9.9389, 6.6163], [-16.5486, 9.9416, 9.2842], [-9.92, 3.313, 1.312], [-13.2608, 13.2656, 6.6194], [-13.2593, 13.2327, 9.2788], [-9.9693, 9.9421, 9.2791], [-3.3389, 3.3124, 1.3184], [-6.6307, 13.2561, 6.6305], [-6.6248, 13.2581, 9.2694], [-16.568, 16.5751, 9.2728], [-9.9391, 9.9463, 1.3235], [-9.9425, 16.5758, 9.2696], [-3.3138, 9.947, 1.3271], [-4.3548, 1.0419, -0.0003], [-5.5852, 2.2553, 2.6997], [-4.3654, 12.2119, 2.6481], [-12.2051, 4.3604, 0.0001], [-10.9785, 1.0533, 0.0002], [-12.2072, 2.2709, 2.6465], [-10.9811, 12.2192, 2.6488], [-8.9013, 7.673, 2.6487], [-7.6877, 4.3578, 2.699], [-8.8953, 5.5817, 5.2952], [-7.6769, 15.5237, 5.3037], [-5.5828, 10.9954, 0.0001], [-4.3632, 7.6976, 0.0003], [-5.5895, 8.8953, 2.6425], [-4.3868, 5.556, 2.6279], [-2.2846, 7.6581, 2.6393], [-14.3053, 4.354, 2.6423], [-15.5322, 5.5806, 5.2863], [-14.3018, 15.5275, 5.2982], [-12.2115, 10.9892, 0.0001], [-10.986, 7.6791, -0.0001], [-12.2113, 8.901, 2.6456], [-10.9886, 5.5778, 2.6481], [-12.2107, 10.9897, 5.3133], [-10.99, 7.6764, 5.3013], [-12.2135, 8.8834, 7.8967], [-10.9939, 5.5831, 7.9482], [-8.8851, 14.3153, 2.6444], [-7.6724, 10.9935, 2.6465], [-8.9036, 12.2095, 5.3104], [-7.6731, 8.8987, 5.2984], [-5.5839, 10.9878, 5.2984], [-4.3626, 7.6682, 5.2861], [-5.5785, 8.8994, 7.95], [-17.6103, 5.5906, 7.9477], [-2.2702, 14.299, 2.649], [-14.2994, 10.989, 2.6456], [-15.5241, 12.2103, 5.3012], [-14.3055, 8.8949, 5.2925], [-15.53, 14.3017, 7.9477], [-14.3165, 10.9868, 7.896], [-8.9008, 5.5879, 0.0001], [-7.6073, 2.3357, 0.0001], [-12.2126, 4.3591, 5.2981], [-10.9912, 14.2973, 5.31], [-12.2182, 15.5241, 7.954], [-11.0154, 12.1851, 7.9678], [-8.9137, 14.2872, 7.9571], [-7.6764, 10.9823, 7.954], [-2.2454, 5.5798, -0.0005], [-1.067, 2.2714, 0.0], [-5.5819, 4.3612, 5.2828], [-4.3614, 14.3052, 5.2952], [-5.5829, 15.5297, 7.9509], [-17.6172, 12.2065, 7.9485], [-15.514, 7.6864, 7.9518], [-14.3012, 17.622, 7.95], [-8.8899, 12.2221, -0.0002], [-7.6717, 8.8767, 0.0], [-8.899, 7.6706, 7.9478], [-7.6708, 17.6177, 7.9508], [-2.2639, 12.2144, 0.0003], [-1.0456, 8.8976, 0.0001]]}}, {"defect": "Si on Zr's site", "stoichiometric": {"effective formation energy, eV": {"r²SCAN": 2.51, "PBEsol": 2.44, "RPBE": 2.3}, "log10 of its share of the sites at 400 °C": {"r²SCAN": -18.2, "PBEsol": -17.6, "RPBE": -16.6}}, "0.2 at.% more Si": {"effective formation energy, eV": {"r²SCAN": 0.0, "PBEsol": 0.0, "RPBE": 0.0}, "log10 of its share of the sites at 400 °C": {"r²SCAN": -2.7, "PBEsol": -2.7, "RPBE": -2.7}}, "0.2 at.% more Zr": {"effective formation energy, eV": {"r²SCAN": 5.98, "PBEsol": 5.49, "RPBE": 5.5}, "log10 of its share of the sites at 400 °C": {"r²SCAN": -38.9, "PBEsol": -35.2, "RPBE": -35.3}}, "r²SCAN relaxation volume": -5.8, "in r²SCAN": {"parts": [{"part": "Si on Zr's site", "neighbours": {"Si": "2 at 2.63, 2 at 3.30", "Zr": "1 at 2.79, 2 at 3.09, 1 at 3.11, 2 at 3.19"}}]}, "structure": {"elements, in order": "Si33Zr63", "positions": [[-6.6254, 13.2667, 1.3112], [-6.6211, 13.2702, 3.9624], [-13.2473, 13.2505, 1.3312], [-13.25, 13.2497, 3.9836], [-9.9305, 3.319, 3.9685], [-9.9367, 16.5661, 6.6238], [-6.6886, 6.696, 1.3469], [-6.638, 6.6228, 3.9587], [-3.3099, 3.3072, 3.9563], [-16.5767, 16.5792, 6.6103], [-13.2611, 6.6288, 1.3264], [-13.2606, 6.634, 3.9751], [-13.2498, 6.6415, 6.6341], [-13.2541, 6.6379, 9.2853], [-9.948, 9.9505, 3.9861], [-9.9386, 9.9358, 6.6402], [-6.6213, 6.621, 6.6129], [-6.6186, 6.6218, 9.2652], [-3.308, 9.9374, 3.9726], [-16.5593, 9.9477, 6.6278], [-16.5743, 9.9428, 9.2839], [-9.9456, 3.3141, 1.3126], [-13.2667, 13.2515, 6.6376], [-13.3175, 13.3246, 9.2493], [-9.8938, 9.9044, 9.2637], [-3.265, 3.2759, 1.3327], [-6.6319, 13.2627, 6.6213], [-6.6324, 13.2575, 9.27], [-16.5798, 16.5828, 9.2664], [-9.9511, 9.954, 1.33], [-9.9409, 16.5639, 9.2739], [-3.3122, 9.9352, 1.3225], [-6.0028, 4.5446, -0.0007], [-4.3291, 1.0146, 0.0001], [-5.5722, 2.2857, 2.602], [-4.3591, 12.2067, 2.647], [-12.2144, 4.3618, 0.0], [-10.9842, 1.0432, 0.0], [-12.2015, 2.2639, 2.657], [-10.9827, 12.2169, 2.6616], [-8.9227, 7.6868, 2.659], [-7.6712, 4.3743, 2.5963], [-8.8951, 5.582, 5.2933], [-7.6683, 15.5302, 5.2879], [-5.5786, 10.9896, 0.0], [-4.3813, 7.6649, -0.0001], [-5.5805, 8.8979, 2.6464], [-4.3997, 5.5386, 2.5725], [-2.286, 7.6546, 2.6409], [-14.2957, 4.353, 2.648], [-15.5312, 5.5848, 5.2842], [-14.3006, 15.5251, 5.3013], [-12.2148, 10.9863, 0.0], [-11.0014, 7.6916, 0.0], [-12.215, 8.8999, 2.6549], [-10.9949, 5.5819, 2.6517], [-12.2124, 10.9856, 5.3311], [-10.9881, 7.6774, 5.3077], [-12.2009, 8.9144, 7.9946], [-10.9878, 5.578, 7.9495], [-8.8896, 14.3107, 2.6407], [-7.676, 10.9971, 2.6544], [-8.9025, 12.2135, 5.3123], [-7.6719, 8.8964, 5.2952], [-5.5823, 10.9884, 5.2953], [-4.3575, 7.6649, 5.2823], [-5.5728, 8.8926, 7.9394], [-17.6114, 5.5882, 7.9349], [-2.2531, 14.2879, 2.6577], [-14.2984, 10.9832, 2.6558], [-15.5239, 12.2107, 5.3031], [-14.297, 8.9015, 5.3085], [-15.5515, 14.3156, 7.9374], [-14.3, 11.003, 8.0001], [-8.9245, 5.6085, 0.0], [-7.6622, 2.2972, 0.0], [-12.211, 4.3597, 5.3011], [-10.9862, 14.2936, 5.3141], [-12.2093, 15.5266, 7.95], [-11.0285, 12.1672, 8.0239], [-8.9147, 14.2833, 7.9555], [-7.667, 10.9817, 7.9484], [-2.258, 5.5626, 0.0], [-1.03, 2.2576, 0.0], [-5.5837, 4.3569, 5.2654], [-4.3595, 14.3062, 5.2887], [-5.5864, 15.5286, 7.9416], [-17.6237, 12.2106, 7.9447], [-15.5183, 7.682, 7.9557], [-14.3047, 17.6258, 7.942], [-8.8958, 12.217, 0.0], [-7.6879, 8.9099, -0.0001], [-8.8818, 7.6591, 7.9388], [-7.6697, 17.6119, 7.9406], [-2.2538, 12.2016, 0.0], [-1.0474, 8.8928, 0.0]]}}, {"defect": "Zr on Si's site", "stoichiometric": {"effective formation energy, eV": {"r²SCAN": 3.47, "PBEsol": 3.05, "RPBE": 3.19}, "log10 of its share of the sites at 400 °C": {"r²SCAN": -23.5, "PBEsol": -20.3, "RPBE": -21.4}}, "0.2 at.% more Si": {"effective formation energy, eV": {"r²SCAN": 5.98, "PBEsol": 5.49, "RPBE": 5.49}, "log10 of its share of the sites at 400 °C": {"r²SCAN": -38.9, "PBEsol": -35.2, "RPBE": -35.3}}, "0.2 at.% more Zr": {"effective formation energy, eV": {"r²SCAN": 0.0, "PBEsol": 0.0, "RPBE": 0.0}, "log10 of its share of the sites at 400 °C": {"r²SCAN": -2.7, "PBEsol": -2.7, "RPBE": -2.7}}, "r²SCAN relaxation volume": 11.4, "in r²SCAN": {"parts": [{"part": "Zr on Si's site", "neighbours": {"Si": "2 at 2.72", "Zr": "8 at 2.91"}}]}, "structure": {"elements, in order": "Si31Zr65", "positions": [[-6.6289, 13.2569, 4.0452], [-13.2575, 13.2573, 1.3246], [-13.2577, 13.2574, 3.9741], [-9.9487, 3.3362, 3.9893], [-9.9405, 16.5743, 6.6227], [-6.6287, 6.6286, 1.3246], [-6.6288, 6.6286, 3.9741], [-3.2923, 3.32, 3.9895], [-16.5693, 16.5691, 6.6227], [-13.2574, 6.6288, 1.3247], [-13.2574, 6.6287, 3.9719], [-13.2574, 6.6286, 6.6142], [-13.2577, 6.6285, 9.2001], [-9.965, 9.9376, 3.9893], [-9.9458, 9.9457, 6.6228], [-6.6288, 6.6286, 6.6228], [-6.6288, 6.6285, 9.2716], [-3.3086, 9.9207, 3.9897], [-16.5745, 9.9403, 6.6229], [-16.594, 9.9488, 9.2562], [-9.9557, 3.3267, 1.3246], [-13.2576, 13.2574, 6.6227], [-13.2575, 13.2572, 9.2715], [-9.9373, 9.9653, 9.2559], [-3.3018, 3.327, 1.3244], [-6.6287, 13.2573, 6.6316], [-6.6287, 13.2574, 9.2737], [-16.5774, 16.5498, 9.2564], [-9.9555, 9.9306, 1.3247], [-9.9211, 16.5661, 9.2563], [-3.3019, 9.9303, 1.3245], [-5.576, 4.3675, 0.0021], [-4.3135, 1.0885, -0.0681], [-5.5406, 2.3154, 2.7169], [-4.3138, 12.1686, 2.7172], [-12.219, 4.3617, 0.0013], [-10.9962, 1.0525, 0.0021], [-12.2092, 2.2682, 2.6509], [-10.9965, 12.2047, 2.6471], [-8.897, 7.6771, 2.6511], [-7.6816, 4.3678, 2.6469], [-8.8964, 5.5909, 5.3008], [-7.6737, 15.5457, 5.3185], [-5.5409, 10.9428, -0.0674], [-4.3607, 7.6772, -0.0019], [-5.576, 8.8897, 2.6472], [-4.3606, 5.5802, 2.6509], [-2.267, 7.6671, 2.6479], [-14.2959, 4.3618, 2.6479], [-15.5215, 5.5873, 5.2932], [-14.2952, 15.5249, 5.3007], [-12.209, 10.9891, -0.0017], [-10.9904, 7.6673, 0.0013], [-12.2189, 8.8957, 2.648], [-10.9905, 5.5901, 2.648], [-12.2197, 10.9899, 5.3008], [-10.9933, 7.6701, 5.2931], [-12.2125, 8.9172, 7.9272], [-10.9688, 5.5838, 7.927], [-8.943, 14.345, 2.7163], [-7.7166, 10.9435, 2.7167], [-8.9174, 12.2127, 5.3188], [-7.6807, 8.8954, 5.2979], [-5.5837, 10.9687, 5.3187], [-4.3613, 7.6663, 5.3009], [-5.591, 8.896, 7.945], [-17.6193, 5.5767, 7.9478], [-2.2613, 14.31, 2.6469], [-14.306, 10.989, 2.651], [-15.5243, 12.2053, 5.2979], [-14.2987, 8.8927, 5.2933], [-15.525, 14.2952, 7.9448], [-14.3095, 10.9906, 7.9478], [-8.8971, 5.5802, -0.0018], [-7.7172, 2.3145, -0.0678], [-12.2161, 4.3645, 5.2931], [-10.9909, 14.3094, 5.2978], [-12.2055, 15.5241, 7.9477], [-10.99, 12.2198, 7.9448], [-8.8928, 14.2988, 7.9524], [-7.6699, 10.9933, 7.9523], [-2.2669, 5.5903, 0.0012], [-1.0485, 2.2682, -0.0018], [-5.5768, 4.3619, 5.2978], [-4.3404, 14.3023, 5.3183], [-5.5874, 15.5215, 7.9524], [-17.622, 12.2161, 7.9525], [-15.5461, 7.6735, 7.9269], [-14.3024, 17.5973, 7.9266], [-8.9424, 12.1692, -0.0671], [-7.6815, 8.8896, 0.0022], [-8.8954, 7.6808, 7.9477], [-7.6665, 17.6185, 7.9448], [-2.2611, 12.2046, 0.0023], [-1.0385, 8.8956, 0.0012], [-6.6264, 13.2588, 1.3244]]}}, {"defect": "Si interstitial", "stoichiometric": {"effective formation energy, eV": {"r²SCAN": 3.95, "PBEsol": 3.99, "RPBE": 3.73}, "log10 of its share of the sites at 400 °C": {"r²SCAN": -27.6, "PBEsol": -28.0, "RPBE": -25.9}}, "0.2 at.% more Si": {"effective formation energy, eV": {"r²SCAN": 2.28, "PBEsol": 2.37, "RPBE": 2.19}, "log10 of its share of the sites at 400 °C": {"r²SCAN": -17.3, "PBEsol": -18.0, "RPBE": -16.7}}, "0.2 at.% more Zr": {"effective formation energy, eV": {"r²SCAN": 6.26, "PBEsol": 6.03, "RPBE": 5.85}, "log10 of its share of the sites at 400 °C": {"r²SCAN": -41.5, "PBEsol": -39.7, "RPBE": -38.4}}, "r²SCAN relaxation volume": 22.2, "in r²SCAN": {"parts": [{"part": "Si interstitial", "neighbours": {"Zr": "2 at 2.32, 2 at 2.60, 2 at 2.88", "Si": "1 at 2.45"}}], "other atoms far off any site, with that distance": [["Zr", 0.63], ["Zr", 0.63]]}, "structure": {"elements, in order": "Si33Zr64", "positions": [[-6.5894, 13.2425, 4.0403], [-13.2307, 13.2573, 1.3246], [-13.2481, 13.2491, 3.9766], [-10.0211, 3.4772, 4.0897], [-9.9573, 16.6267, 6.6585], [-6.62, 6.6286, 1.3244], [-6.6233, 6.6513, 3.9776], [-3.3133, 3.2992, 3.9691], [-16.5862, 16.5164, 6.5866], [-13.2699, 6.6287, 1.3244], [-13.2636, 6.647, 3.9665], [-13.2474, 6.6507, 6.6044], [-13.2175, 6.6431, 9.2041], [-9.9375, 9.9578, 3.9607], [-9.9423, 9.9498, 6.6277], [-6.6259, 6.6559, 6.6244], [-6.6194, 6.6368, 9.2688], [-3.3148, 9.9403, 3.9608], [-16.571, 9.9361, 6.6177], [-16.5661, 9.9282, 9.2849], [-9.9448, 3.3428, 1.3652], [-13.2547, 13.2301, 6.6212], [-13.252, 13.2348, 9.2678], [-9.9435, 9.9454, 9.2848], [-3.3139, 3.3129, 1.3259], [-6.619, 13.2354, 6.641], [-6.635, 13.2391, 9.2787], [-16.6498, 16.409, 9.1556], [-9.9448, 9.9147, 1.284], [-9.9418, 16.5866, 9.2761], [-3.3138, 9.9443, 1.323], [-6.6047, 13.2569, 1.3242], [-9.0517, 13.2564, 1.3246], [-5.5853, 4.3486, 0.0105], [-4.3734, 1.0562, 0.0047], [-5.5683, 2.2844, 2.6622], [-4.3736, 12.2008, 2.6441], [-12.2095, 4.3563, 0.0155], [-11.0104, 1.0571, -0.0263], [-12.1983, 2.2825, 2.6909], [-11.0107, 12.2004, 2.6759], [-8.8912, 7.6917, 2.6428], [-7.675, 4.4108, 2.6666], [-8.8931, 5.6457, 5.3308], [-7.6373, 15.6078, 5.4274], [-5.5681, 10.9726, -0.0134], [-4.3584, 7.6769, -0.003], [-5.5852, 8.9085, 2.6383], [-4.3585, 5.5803, 2.6519], [-2.274, 7.6734, 2.6421], [-14.3043, 4.3617, 2.6474], [-15.5307, 5.5778, 5.2768], [-14.3025, 15.503, 5.2823], [-12.1981, 10.975, -0.0418], [-11.0028, 7.6296, 0.0055], [-12.2096, 8.901, 2.6335], [-11.0027, 5.6279, 2.6434], [-12.2086, 10.9817, 5.298], [-10.9891, 7.6992, 5.2904], [-12.2086, 8.9063, 7.941], [-10.9755, 5.6138, 7.9537], [-8.753, 14.6635, 3.1487], [-7.7211, 11.0391, 2.5984], [-8.9028, 12.2196, 5.3379], [-7.675, 8.9171, 5.29], [-5.58, 10.9797, 5.3044], [-4.3529, 7.675, 5.2904], [-5.5798, 8.9042, 7.9477], [-17.6355, 5.5539, 7.8998], [-2.2648, 14.2936, 2.6396], [-14.2999, 10.9889, 2.6411], [-15.5226, 12.1926, 5.2923], [-14.3042, 8.9037, 5.2931], [-15.522, 14.2403, 7.9145], [-14.3038, 10.9688, 7.9554], [-8.8912, 5.5657, 0.006], [-7.7212, 2.2178, 0.0507], [-12.2386, 4.3949, 5.3172], [-11.0069, 14.3321, 5.3456], [-12.1973, 15.5025, 7.943], [-10.9817, 12.2109, 7.955], [-8.9019, 14.3082, 7.9684], [-7.6755, 10.9821, 7.9523], [-2.274, 5.5838, 0.0068], [-1.0423, 2.2683, 0.0079], [-5.5686, 4.3835, 5.3022], [-4.3472, 14.272, 5.2913], [-5.6099, 15.4912, 7.9281], [-17.6179, 12.1868, 7.9549], [-15.5314, 7.6665, 7.9079], [-14.2659, 17.5352, 7.8175], [-8.752, 11.8512, -0.5008], [-7.6751, 8.8465, -0.0177], [-8.8938, 7.6933, 7.9531], [-7.6737, 17.6403, 7.9631], [-2.2647, 12.2209, 0.0093], [-1.0468, 8.8957, 0.0016]]}}, {"defect": "Si interstitial", "stoichiometric": {"effective formation energy, eV": {"r²SCAN": 4.05, "PBEsol": 3.89, "RPBE": 3.79}, "log10 of its share of the sites at 400 °C": {"r²SCAN": -28.4, "PBEsol": -27.2, "RPBE": -26.4}}, "0.2 at.% more Si": {"effective formation energy, eV": {"r²SCAN": 2.38, "PBEsol": 2.27, "RPBE": 2.25}, "log10 of its share of the sites at 400 °C": {"r²SCAN": -18.1, "PBEsol": -17.3, "RPBE": -17.1}}, "0.2 at.% more Zr": {"effective formation energy, eV": {"r²SCAN": 6.36, "PBEsol": 5.93, "RPBE": 5.92}, "log10 of its share of the sites at 400 °C": {"r²SCAN": -42.2, "PBEsol": -38.9, "RPBE": -38.8}}, "r²SCAN relaxation volume": 17.7, "in r²SCAN": {"parts": [{"part": "Si interstitial", "neighbours": {"Zr": "1 at 2.35, 2 at 2.44, 2 at 2.66", "Si": "2 at 2.78, 2 at 2.80"}}], "other atoms far off any site, with that distance": [["Zr", 0.64]]}}, {"defect": "Zr interstitial", "stoichiometric": {"effective formation energy, eV": {"r²SCAN": 6.29, "PBEsol": 5.86, "RPBE": 6.03}, "log10 of its share of the sites at 400 °C": {"r²SCAN": -44.0, "PBEsol": -40.8, "RPBE": -42.0}}, "0.2 at.% more Si": {"effective formation energy, eV": {"r²SCAN": 7.13, "PBEsol": 6.67, "RPBE": 6.8}, "log10 of its share of the sites at 400 °C": {"r²SCAN": -49.1, "PBEsol": -45.7, "RPBE": -46.7}}, "0.2 at.% more Zr": {"effective formation energy, eV": {"r²SCAN": 5.13, "PBEsol": 4.85, "RPBE": 4.97}, "log10 of its share of the sites at 400 °C": {"r²SCAN": -37.1, "PBEsol": -34.9, "RPBE": -35.8}}, "r²SCAN relaxation volume": 25.5, "in r²SCAN": {"parts": [{"part": "Zr interstitial", "neighbours": {"Zr": "3 at 2.48, 2 at 2.85", "Si": "4 at 2.82"}}], "other atoms far off any site, with that distance": [["Zr", 0.63]]}, "structure": {"elements, in order": "Si32Zr65", "positions": [[-6.6433, 13.2487, 1.3218], [-6.6169, 13.2703, 3.9639], [-13.2664, 13.2646, 1.3213], [-13.2569, 13.2797, 3.9447], [-9.9302, 3.3261, 3.9639], [-9.9366, 16.5971, 6.5942], [-6.6279, 6.651, 1.3533], [-6.6377, 6.6358, 3.9771], [-3.3072, 3.3054, 3.977], [-16.5697, 16.5594, 6.6212], [-13.2456, 6.6416, 1.3343], [-13.272, 6.6201, 3.9765], [-13.3116, 6.531, 6.5392], [-13.3115, 6.531, 9.3555], [-9.9207, 9.9436, 3.9447], [-9.9624, 9.9969, 6.6463], [-6.6411, 6.6308, 6.6213], [-6.6411, 6.6309, 9.2736], [-3.323, 9.9285, 3.9765], [-16.6695, 9.8889, 6.5393], [-16.6695, 9.889, 9.3555], [-9.9518, 3.2998, 1.3218], [-13.2035, 13.238, 6.6465], [-13.2032, 13.2378, 9.248], [-9.9626, 9.9974, 9.2478], [-3.292, 3.3151, 1.3533], [-6.6034, 13.2639, 6.5942], [-6.6033, 13.2638, 9.3005], [-16.5696, 16.5594, 9.2736], [-9.9359, 9.9341, 1.3212], [-9.9367, 16.5972, 9.3005], [-3.3015, 9.9549, 1.3343], [-4.3682, 1.0428, 0.0396], [-5.5796, 2.2674, 2.6504], [-4.3618, 12.21, 2.6492], [-12.2401, 4.3606, 0.0221], [-11.0103, 1.022, 0.0098], [-12.2121, 2.273, 2.6465], [-10.9826, 12.2179, 2.6321], [-8.8986, 7.6731, 2.6491], [-7.6757, 4.3635, 2.6504], [-8.9001, 5.5965, 5.2961], [-7.6506, 15.5499, 5.2684], [-5.5825, 10.9604, 0.0221], [-4.3386, 7.7121, 0.0479], [-5.5834, 8.9018, 2.6519], [-4.3538, 5.5893, 2.6664], [-2.2639, 7.6792, 2.6495], [-14.2987, 4.3597, 2.6519], [-15.5498, 5.5614, 5.2886], [-14.299, 15.5101, 5.3009], [-12.2067, 10.9938, -0.0066], [-10.9751, 7.6716, 0.0023], [-12.2082, 8.896, 2.6479], [-10.9905, 5.5813, 2.6492], [-12.1835, 11.0169, 5.1061], [-10.9969, 7.6714, 5.259], [-12.1436, 8.4291, 7.9476], [-11.0215, 5.553, 7.9473], [-8.8926, 14.3079, 2.6488], [-7.67, 10.9884, 2.6465], [-8.8598, 12.2331, 5.2503], [-7.6903, 8.9014, 5.3008], [-5.6113, 10.9893, 5.2762], [-4.3817, 7.6507, 5.2886], [-5.6176, 8.8849, 7.9474], [-17.6303, 5.5702, 7.9473], [-2.27, 14.3019, 2.6491], [-14.3045, 10.9923, 2.6479], [-15.5291, 12.2036, 5.259], [-14.2933, 8.9072, 5.3368], [-15.5143, 14.3079, 7.9473], [-14.7714, 11.0569, 7.9476], [-8.9003, 5.5749, 0.0395], [-7.6647, 2.2783, -0.0385], [-12.2112, 4.3317, 5.2762], [-10.9674, 14.3407, 5.2503], [-12.1893, 15.545, 7.9473], [-10.545, 12.6553, 7.9474], [-8.7406, 14.4599, 7.9475], [-7.6554, 11.0112, 7.9473], [-2.231, 5.6044, 0.048], [-1.0618, 2.2728, -0.0025], [-5.578, 4.3651, 5.3051], [-4.3466, 14.3004, 5.2961], [-5.5694, 15.5278, 7.9474], [-17.6475, 12.179, 7.9473], [-15.5427, 7.6577, 7.9475], [-14.3156, 17.5829, 7.9474], [-8.9211, 12.1902, 0.0098], [-7.6703, 8.8813, -0.0025], [-8.8926, 7.6862, 7.9473], [-7.6727, 17.631, 7.9473], [-2.2715, 12.2254, 0.0022], [-1.0218, 8.9212, 0.0298], [-5.5549, 4.3881, 0.1922], [-5.6677, 4.2753, -2.6494]]}}], "doubts": ["Some of these results are doubtful; see the notes after them."], "notes_on_the_results": {"doubts": ["The search found other magnetic states, lower by up to 0.06 eV in r²SCAN. Their energies are used, but their structures weren't relaxed again. r²SCAN tends to overstate metals' magnetism."]}, "run_times": ["r²SCAN relaxation of the crystal, and its stresses in each functional, in our DFT code (6 atoms): 81 s on 16 vCPUs (AMD EPYC).", "r²SCAN relaxation in our DFT code, 11 runs (95 to 97 atoms): 6 to 11 s each on one H200.", "r²SCAN single point, with a search for lower electronic states, in our DFT code, 8 runs (95 to 97 atoms): 17 to 37 s each on one H200.", "PBEsol single point, with a search for lower electronic states, in our DFT code, 8 runs (95 to 97 atoms): 12 to 14 s each on one H200.", "RPBE single point, with a search for lower electronic states, in our DFT code, 8 runs (95 to 97 atoms): 13 to 17 s each on one H200.", "r²SCAN vibrations in our DFT code, 8 runs (95 to 97 atoms): 10 to 268 s each on one H200.", "search for forms on a learned potential, 6 runs (95 to 97 atoms): 17 to 84 s each on 16 vCPUs (AMD EPYC).", "r²SCAN single points on proposed structures in our DFT code, 7 runs (95 to 97 atoms): 7 to 14 s each on one H200."]}